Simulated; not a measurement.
{"material": "P2₁/c Pb₂O₃(100) on F-43m GaAs(110)", "family": "junctions of semiconductors and insulators", "design": {"substrate": "GaAs", "film": "Pb2O3", "fit": 1}, "method": "One abrupt interface between two stoichiometric slabs in vacuum, at 0 K, with the film strained to the substrate. Indices are on the axes of each space group's standard setting. Each crystal was relaxed beforehand in r²SCAN+rVV10 in VASP. The learned potential PET-MAD ranked its faces and endings, and with D3 chose the arrangement, and but for magnetic metals and some other magnets set the film's thinning and inner displacements and each slab's far face, which DFT holds as they are. r²SCAN+rVV10 in our DFT code (PAW, 480 eV, dipole correction) relaxed up to 6 Å on each side of the interface, and the same atoms of each slab alone, for up to three pairs of endings. The values are those of the pair with the highest work of separation less the cost of its two cuts, which is the potential's less what the bare slabs gain in DFT. Band edges are those of the unstrained bulk crystals in HSE06, plus any spin–orbit shift from r²SCAN in VASP, lined up by the atoms' potentials in each slab's middle, and followed to the interface along any field there.", "check_against_measurements": {"summary": "The valence offsets were compared with published measurements on 103 pairs, whatever face was measured, and the conduction offsets on 40, many of them derived from measured gaps. They were 0.91 and 0.93 eV off (root mean square). Half of the valence offsets were within 0.38 eV, but 19 missed by over 1 eV, and the worst by 3.9 eV. Sorted afterwards, those with a face that is said to be made neutral by a partly filled plane, or with a warning of a field, did no better than predicting no change, and those with a gap of over 6 eV were about 1.2 eV off. The work and the dipole are unchecked. About a fifth of the library was added after this comparison: most of its magnets, ordered alloys and semimetals, every crystal of over 24 atoms, and those with Pr, Nd or a noble gas.", "properties": {"valence offset": {"bar": "missed, with a mean error in a change of 0.92 eV, against a bar of 0.35 and 1.76 for predicting no change", "least_change_taken_as_resolved": "0.95 eV"}, "conduction offset": {"bar": "missed, with a mean error in a change of 0.70 eV, against a bar of 0.35 and 1.42 for predicting no change", "least_change_taken_as_resolved": "0.95 eV"}}}, "known_limit": "Our DFT code often warns that a k-mesh, which is shifted off Γ, lacks the crystal's symmetry. For 107 bulk crystals with that warning, the HSE06 gaps were within 0.1 eV of VASP's. Its effect on the slabs is untested.", "warnings": ["Nothing tests how far the two crystals would react in time, or whether this interface could be grown. Other faces, endings or oxygen contents can give very different values."], "caution": "Some of these results are doubtful; see the notes after them.", "substrate": {"formula": "GaAs", "space_group": "F-43m", "lattice_lengths_A": [5.65, 5.65, 5.65], "face": "(110)", "cells_in_the_ending": 1, "outer_planes_before_relaxing": "GaAs, GaAs at 2.0 Å", "on_the_relaxed_bare_face": "each element's outermost atom lies at a depth of 0.0 Å for As and 0.7 Å for Ga", "hse06_gap_eV": 1.31, "r2scan_rvv10_gap_without_spin_orbit_coupling_eV": 1.02, "spin_orbit_coupling_included": true, "bare_ionisation_energy_eV": 5.17, "bare_electron_affinity_eV": 3.86}, "film": {"formula": "Pb2O3", "space_group": "P2_1/c", "lattice_lengths_A": [7.562, 5.659, 7.824], "face": "(100)", "cells_in_the_ending": 1, "outer_planes_before_relaxing": "Pb₂O₂, O₂ at 1.4 Å, Pb₂O₂ at 2.2 Å", "on_the_relaxed_bare_face": "each element's outermost atom lies at a depth of 0.0 Å for Pb and 0.1 Å for O", "note": "The lattice lengths are the unstrained crystal's, and the bare levels the strained film's.", "hse06_gap_eV": 1.99, "r2scan_rvv10_gap_without_spin_orbit_coupling_eV": 1.41, "spin_orbit_coupling_included": true, "bare_ionisation_energy_eV": 6.09, "bare_electron_affinity_eV": 4.1}, "fit": "1 cell of Pb₂O₃(100) on 2 of GaAs(110), with [010] along [001], in 45.1 Å² and 128 atoms; the film is strained by +2.1% and −0.2% in the plane and −0.7% along its normal", "values": {"valence_offset_eV": -0.75, "conduction_offset_eV": -0.07, "work_of_separation_J_per_m2": 1.08, "shortest_distance_across_A": 1.75, "interface_dipole_eV": 0.17, "alignment": "between types I and II, as the two conduction edges are nearly level"}, "standard_errors": {}, "definitions": {"valence_offset_eV": "The film's valence edge less the substrate's.", "conduction_offset_eV": "The film's conduction edge less the substrate's.", "work_of_separation_J_per_m2": "The energy to part the interface into two relaxed slabs, with the film still strained.", "shortest_distance_across_A": "The shortest distance between an atom of the substrate and one of the film.", "interface_dipole_eV": "How far joining raises the film's levels against the substrate's, from where a common vacuum level puts them."}, "search": ["the learned potential PET-MAD, with D3's dispersion, relaxed 32 placings, and has a work of separation of 1.04 J/m² for this one", "GaAs ends, before relaxing and in one cell of its face, in GaAs, GaAs at 2.0 Å", "Pb₂O₃ ends, before relaxing and in one cell of its face, in Pb₂O₂, O₂ at 1.4 Å, Pb₂O₂ at 2.2 Å"], "other_endings": [], "bonding": "shortest distance across 1.75 Å (O–As, the film's atom first); contacts within 1.17 times their covalent radii and 0.7 Å of both atoms' shortest: O–As 2.2 per nm² at 1.75 Å, O–Ga 2.2 per nm² at 1.84 Å", "structure": {"cell_A": [[0.0, 5.65, 0.0], [-7.99, 0.0, 0.0], [0.0, 0.0, 64.0]], "symbols": "Ga As Ga As Ga As Ga As Ga As Ga As Ga As Ga As Ga As Ga As Ga As Ga As Ga As Ga As Ga As Ga As Ga As Ga As Ga As Ga As Ga As Ga As Ga As Ga As Pb Pb O O O O Pb Pb O O O O Pb Pb O O O O Pb Pb Pb Pb O O O O Pb Pb O O O O Pb Pb O O O O Pb Pb Pb Pb O O O O Pb Pb O O O O Pb Pb O O O O Pb Pb Pb Pb O O O O Pb Pb O O O O Pb Pb O O O O Pb Pb", "substrate_atoms": 48, "positions_from_the_learned_potential_A": [[-2.0, 2.42, 7.54], [-4.0, 1.23, 6.87], [-4.0, 0.01, 9.02], [-2.0, 4.25, 9.12], [-2.0, 2.81, 11.12], [-4.0, 1.39, 11.09], [-3.99, 0.0, 13.1], [-2.0, 4.24, 13.1], [-2.0, 2.82, 15.1], [-3.99, 1.41, 15.1], [-3.99, 0.0, 17.1], [-2.0, 4.24, 17.1], [-2.0, 2.82, 19.09], [-3.99, 1.41, 19.09], [-3.99, 0.0, 21.09], [-2.0, 4.24, 21.09], [-2.0, 2.82, 23.09], [-3.99, 1.41, 23.09], [-3.99, 0.06, 25.15], [-2.04, 4.23, 25.08], [-2.07, 2.81, 27.07], [-4.01, 1.34, 27.29], [-4.17, 5.37, 29.39], [-1.91, 4.35, 28.98], [-6.0, 2.42, 7.54], [-0.01, 1.23, 6.87], [-0.0, 0.01, 9.02], [-6.0, 4.25, 9.12], [-5.99, 2.81, 11.12], [-0.0, 1.39, 11.09], [-7.99, 0.0, 13.1], [-5.99, 4.24, 13.1], [-5.99, 2.82, 15.1], [0.0, 1.41, 15.1], [0.0, 0.0, 17.1], [-5.99, 4.24, 17.1], [-5.99, 2.82, 19.09], [-7.99, 1.41, 19.09], [-7.99, 0.0, 21.09], [-5.99, 4.24, 21.09], [-5.99, 2.82, 23.09], [0.0, 1.41, 23.09], [-0.01, 5.61, 25.05], [-5.96, 4.26, 25.06], [-5.93, 2.86, 27.05], [-7.97, 1.52, 26.94], [-7.82, 5.5, 28.59], [-6.12, 3.97, 29.19], [-6.6, 4.92, 57.13], [-2.6, 4.98, 57.13], [-5.71, 1.25, 57.04], [-1.71, 3.0, 57.02], [-4.5, 4.11, 55.95], [-0.51, 0.14, 55.95], [-1.26, 2.14, 55.24], [-5.25, 2.11, 55.25], [-3.24, 0.98, 55.11], [-7.24, 3.25, 55.1], [-5.96, 0.32, 54.06], [-1.97, 3.92, 54.03], [-7.98, 4.97, 53.95], [-3.99, 4.92, 53.95], [-4.74, 2.97, 53.32], [-0.77, 1.26, 53.31], [-3.63, 5.63, 52.0], [-7.59, 4.27, 52.0], [-2.99, 2.17, 51.85], [-6.98, 2.07, 51.86], [-1.26, 4.91, 50.36], [-5.27, 5.01, 50.35], [-0.62, 1.44, 50.21], [-4.65, 2.81, 50.21], [-7.49, 4.03, 48.99], [-3.45, 0.22, 49.0], [-4.32, 2.1, 48.24], [-0.32, 2.15, 48.24], [-6.32, 1.1, 48.1], [-2.32, 3.14, 48.09], [-0.96, 0.32, 47.2], [-4.95, 3.93, 47.21], [-2.96, 4.97, 47.06], [-6.95, 4.93, 47.06], [-7.77, 3.05, 46.31], [-3.83, 1.2, 46.31], [-6.66, 5.63, 45.09], [-2.63, 4.27, 45.09], [-6.01, 2.17, 44.94], [-2.01, 2.07, 44.95], [-4.29, 4.91, 43.45], [-0.3, 5.01, 43.44], [-3.64, 1.44, 43.3], [-7.67, 2.81, 43.3], [-2.52, 4.03, 42.08], [-6.47, 0.22, 42.09], [-7.34, 2.1, 41.33], [-3.35, 2.15, 41.33], [-1.35, 1.1, 41.19], [-5.34, 3.14, 41.19], [-3.98, 0.32, 40.29], [-7.98, 3.93, 40.3], [-5.98, 4.97, 40.15], [-1.98, 4.93, 40.16], [-2.81, 3.05, 39.41], [-6.85, 1.2, 39.4], [-1.69, 5.63, 38.18], [-5.65, 4.27, 38.19], [-1.04, 2.17, 38.03], [-5.04, 2.07, 38.04], [-7.31, 4.91, 36.54], [-3.32, 5.01, 36.54], [-6.66, 1.44, 36.39], [-2.7, 2.81, 36.39], [-5.56, 4.17, 35.08], [-1.6, 0.12, 35.05], [-2.26, 2.07, 34.48], [-6.34, 2.25, 34.45], [-4.32, 1.25, 34.04], [-0.36, 3.14, 34.58], [-6.88, 0.57, 33.14], [-3.23, 3.83, 33.26], [-0.98, 4.83, 33.04], [-5.03, 5.03, 33.12], [-6.25, 3.25, 32.45], [-1.66, 1.62, 32.42], [-4.29, 0.19, 31.16], [-1.47, 3.34, 30.33], [-3.48, 2.45, 31.37], [-7.59, 1.89, 31.24]], "relaxed_positions_A": [[-2.0, 2.42, 7.54], [-4.0, 1.23, 6.87], [-4.0, 0.01, 9.02], [-2.0, 4.25, 9.12], [-2.0, 2.81, 11.12], [-4.0, 1.39, 11.09], [-3.99, 0.0, 13.1], [-2.0, 4.24, 13.1], [-2.0, 2.82, 15.1], [-3.99, 1.41, 15.1], [-3.99, 0.0, 17.1], [-2.0, 4.24, 17.1], [-2.0, 2.82, 19.09], [-3.99, 1.41, 19.09], [-3.99, 0.0, 21.09], [-2.0, 4.24, 21.09], [-2.0, 2.82, 23.09], [-3.99, 1.41, 23.09], [-4.0, 0.06, 25.16], [-2.04, 4.24, 25.07], [-2.08, 2.82, 27.06], [-4.01, 1.32, 27.31], [-4.18, 5.35, 29.4], [-1.92, 4.33, 29.0], [-6.0, 2.42, 7.54], [-0.01, 1.23, 6.87], [-0.0, 0.01, 9.02], [-6.0, 4.25, 9.12], [-5.99, 2.81, 11.12], [-0.0, 1.39, 11.09], [-7.99, 0.0, 13.1], [-5.99, 4.24, 13.1], [-5.99, 2.82, 15.1], [0.0, 1.41, 15.1], [0.0, 0.0, 17.1], [-5.99, 4.24, 17.1], [-5.99, 2.82, 19.09], [-7.99, 1.41, 19.09], [-7.99, 0.0, 21.09], [-5.99, 4.24, 21.09], [-5.99, 2.82, 23.09], [0.0, 1.41, 23.09], [-0.01, 5.61, 25.06], [-5.96, 4.25, 25.07], [-5.93, 2.86, 27.07], [-7.98, 1.52, 26.96], [-7.83, 5.5, 28.63], [-6.13, 3.96, 29.21], [-6.58, 4.93, 57.11], [-2.59, 4.99, 57.11], [-5.7, 1.26, 57.01], [-1.7, 3.01, 57.0], [-4.49, 4.11, 55.93], [-0.5, 0.15, 55.93], [-1.24, 2.15, 55.22], [-5.23, 2.11, 55.22], [-3.23, 0.99, 55.08], [-7.23, 3.26, 55.07], [-5.95, 0.33, 54.03], [-1.95, 3.93, 54.0], [-7.97, 4.98, 53.93], [-3.97, 4.93, 53.93], [-4.73, 2.98, 53.29], [-0.75, 1.27, 53.29], [-3.62, 5.64, 51.98], [-7.58, 4.28, 51.98], [-2.97, 2.18, 51.83], [-6.97, 2.08, 51.84], [-1.25, 4.92, 50.34], [-5.25, 5.01, 50.33], [-0.6, 1.45, 50.18], [-4.63, 2.82, 50.18], [-7.48, 4.04, 48.96], [-3.44, 0.23, 48.97], [-4.3, 2.11, 48.22], [-0.31, 2.16, 48.21], [-6.3, 1.11, 48.08], [-2.3, 3.15, 48.07], [-0.94, 0.33, 47.17], [-4.94, 3.94, 47.18], [-2.94, 4.98, 47.04], [-6.94, 4.94, 47.04], [-7.76, 3.06, 46.29], [-3.81, 1.21, 46.28], [-6.64, 5.64, 45.07], [-2.61, 4.28, 45.07], [-6.0, 2.18, 44.92], [-2.0, 2.08, 44.93], [-4.27, 4.92, 43.43], [-0.28, 5.01, 43.42], [-3.62, 1.45, 43.28], [-7.66, 2.82, 43.27], [-2.51, 4.04, 42.06], [-6.46, 0.23, 42.06], [-7.32, 2.11, 41.31], [-3.33, 2.16, 41.3], [-1.34, 1.11, 41.17], [-5.33, 3.15, 41.16], [-3.97, 0.33, 40.27], [-7.96, 3.94, 40.28], [-5.97, 4.98, 40.13], [-1.97, 4.94, 40.13], [-2.79, 3.06, 39.38], [-6.83, 1.21, 39.38], [-1.67, 5.64, 38.16], [-5.63, 4.28, 38.16], [-1.03, 2.18, 38.01], [-5.02, 2.08, 38.02], [-7.29, 4.92, 36.52], [-3.31, 5.01, 36.51], [-6.65, 1.45, 36.37], [-2.69, 2.82, 36.36], [-5.54, 4.18, 35.08], [-1.58, 0.12, 35.01], [-2.23, 2.07, 34.47], [-6.32, 2.25, 34.44], [-4.31, 1.25, 34.05], [-0.33, 3.15, 34.55], [-6.87, 0.55, 33.15], [-3.22, 3.83, 33.26], [-0.96, 4.84, 33.01], [-5.02, 5.04, 33.12], [-6.22, 3.25, 32.45], [-1.66, 1.6, 32.42], [-4.32, 0.21, 31.17], [-1.49, 3.18, 30.25], [-3.48, 2.45, 31.37], [-7.59, 1.89, 31.23]], "largest_force_eV_per_A": 0.056}, "notes_on_the_results": {"warnings": ["The joined cell has rearranged, moving an atom of O in Pb₂O₃ by 1.7 Å, and another search could end elsewhere."]}, "run_times": ["structure search with the learned potential PET-MAD and D3 (128 atoms): 205 s on 16 vCPUs (Intel Xeon).", "r²SCAN+rVV10 potentials and edges of a bulk crystal in our DFT code, 2 runs (2 to 20 atoms): 9 to 25 s each on 16 vCPUs (Intel Xeon).", "HSE06 band edges of a bulk crystal in our DFT code (2 atoms): 11 s on 16 vCPUs (Intel Xeon).", "HSE06 band edges of a bulk crystal in our DFT code (20 atoms): 13 s on 60 vCPUs (AMD EPYC).", "r²SCAN+rVV10 relaxation of a slab in our DFT code, 3 runs (48 to 128 atoms): 23 to 493 s each on 16 vCPUs (AMD EPYC).", "r²SCAN+rVV10 single point of a slab in our DFT code, 3 runs (48 to 128 atoms): 65 to 287 s each on 16 vCPUs (AMD EPYC)."]}